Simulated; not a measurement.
{"series": "Single impacts of Cl at 25 eV on bare Ru(0001), along the normal", "what_changes": "the aim", "about": "These values are gathered from the members' own records, and the series may have further members that aren't given here. A pair of members is compared in the methods that have both. The methods disagree on it if two put it in opposite orders, each by more than any stated margin, and it's otherwise too close to tell if one is within that margin. Signs are counted likewise. A percentage is null where the mean size is within the margin. Agreement between methods doesn't show that they're right.", "quantities": [{"quantity": "the share of its energy that the projectile takes away, in %", "methods_and_checks": ["Each value is from one trajectory of a neutral atom into a slab at rest, by Born–Oppenheimer dynamics in VASP in the functional that is named. It hasn't been checked against measurements. The periodic cells are small, which can change what leaves and the damage. Such cells were tested against much larger ones with Ar, on a learned potential. Where either cell lost an atom off its top, both lost as many in about 70%. The counts of broken bonds differed by 28% of their mean. Bonds are judged by distance."], "members": [{"member": "a point 0.1 Å from the highest Ru atom", "note": "In r²SCAN: The Cl is reflected, and keeps 5.48 eV (21.9% of its energy). Nothing else leaves within 704 fs. No bond is left broken or new. Its own record lists a doubt.", "r²SCAN": 21.9}, {"member": "point 1 of an evenly scattered sequence", "note": "In r²SCAN: The Cl is reflected, and keeps 10.03 eV (40.1% of its energy). Nothing else leaves within 156 fs. No bond is left broken or new.", "r²SCAN": 40.1}]}, {"quantity": "the projectile's greatest depth beneath the host's highest atom, in Å", "methods_and_checks": ["Each value is from one trajectory of a neutral atom into a slab at rest, by Born–Oppenheimer dynamics in VASP in the functional that is named. It hasn't been checked against measurements."], "members": [{"member": "a point 0.1 Å from the highest Ru atom", "note": "Its own record lists a doubt.", "r²SCAN": -1.3}, {"member": "point 1 of an evenly scattered sequence", "r²SCAN": -0.96}]}, {"quantity": "the greatest kinetic energy of any of the slab's atoms, in eV", "methods_and_checks": ["Each value is from one trajectory of a neutral atom into a slab at rest, by Born–Oppenheimer dynamics in VASP in the functional that is named. It hasn't been checked against measurements."], "members": [{"member": "a point 0.1 Å from the highest Ru atom", "note": "Its own record lists a doubt.", "r²SCAN": 17.82}, {"member": "point 1 of an evenly scattered sequence", "r²SCAN": 10.34}]}, {"quantity": "the potential energy at the step with the greatest force on the projectile, in eV", "methods_and_checks": ["Single points in VASP on structures from one r²SCAN trajectory for each member, counted from the slab at rest and the projectile far away. All the methods share those structures, and what an impact leaves is partly chance, so their agreement doesn't make a jump between members a trend. No such energy has been checked against a measurement."], "members": [{"member": "a point 0.1 Å from the highest Ru atom", "note": "Its own record lists a doubt.", "r²SCAN": 18.45, "r²SCAN+rVV10": 18.23, "PBEsol": 17.69, "RPBE": 19.25}, {"member": "point 1 of an evenly scattered sequence", "r²SCAN": 12.87, "r²SCAN+rVV10": 12.64, "PBEsol": 12.06, "RPBE": 13.76}], "agreement": {"margin": 0.2, "all methods": {"on_each_member's_sign": {"agree": 2, "disagree": 0}, "on_each_pair's_order": {"agree": 1, "disagree": 0}}, "r²SCAN+rVV10 against r²SCAN": {"on_each_member's_sign": {"agree": 2, "disagree": 0}, "on_each_pair's_order": {"agree": 1, "disagree": 0}, "mean_difference": -0.225, "mean_absolute_difference_as_percent_of_the_mean_size": 1.4, "mean_absolute_difference_in_changes_between_members_as_percent_of_their_mean_size": 0.2}, "PBEsol against r²SCAN": {"on_each_member's_sign": {"agree": 2, "disagree": 0}, "on_each_pair's_order": {"agree": 1, "disagree": 0}, "mean_difference": -0.785, "mean_absolute_difference_as_percent_of_the_mean_size": 5.0, "mean_absolute_difference_in_changes_between_members_as_percent_of_their_mean_size": 0.9}, "RPBE against r²SCAN": {"on_each_member's_sign": {"agree": 2, "disagree": 0}, "on_each_pair's_order": {"agree": 1, "disagree": 0}, "mean_difference": 0.845, "mean_absolute_difference_as_percent_of_the_mean_size": 5.4, "mean_absolute_difference_in_changes_between_members_as_percent_of_their_mean_size": 1.6}}}]}